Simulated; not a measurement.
{"property": "local vibrational modes of a defect", "host": "hexagonal La₂O₃", "formula": "La2O3", "defect": "Y on a site of La paired with an interstitial H", "symbol": "Y_La–H_i", "charge": "-1", "space_group_of_the_host": "P-3m1", "series": ["Local modes of an interstitial H paired with another defect, in hexagonal La₂O₃", "Local modes of Y_La–H_i in hexagonal La₂O₃, by charge", "Local modes of Y_La–H_i(-1) across hosts"], "method": "Every value is calculated by DFT, and not measured, in the plane-wave PAW program VASP 6.6.1, and is in the meta-GGA r²SCAN unless it's under another method's name. The cell has 120 sites, on the lattice of r²SCAN in our DFT code, with one mean-value k-point, a cutoff of 500 eV and the PAW files H_GW, La_GW, O_GW_new and Y_sv. Its charge has a uniform background, and its forces no correction for that. Each run began with a rough one in PBEsol, from neutral atoms, whose mismatch in charge can set off a BRMIX warning there. The form and spin that it starts from were the lowest at this charge in HSE06, in a search of many sites, shapes and spins in our DFT code, on an earlier build, in which this charge is stable for some Fermi levels. That leaves out states whose carrier spreads into the host's bands. Such a search misses a lower form in about 4% of cases. r²SCAN relaxed that start, and moved the light atom (H#1) by ±0.02 Å along three axes. The other force constants began as the perfect supercell's in r²SCAN, with guessed springs for new bonds. Those that a local mode needs were then calculated, by further moves along it, until at least 95% of it lay along calculated moves. That analysis is by our own code. To compare methods, r²SCAN, the screened hybrid HSE06 and the GGAs PBEsol and RPBE were each set to relax the defect in a cell of 70 sites with one k-point, and to move it there along the highest of those modes, up to three (only the highest of a degenerate set), allowing for a small change in their shape. All keep that one lattice. Each method's own would change its values. There is no dispersion term, spin–orbit coupling, temperature or zero-point expansion of the lattice.", "lab_check": "For modes of H, r²SCAN passed a check against 43 measured lines, mostly stretches, in Si, Ge, III–V and II–VI compounds and oxides. Taking the anharmonic fundamental where one is given, it was 3.3% off on average and 12% at worst, and its changes between defects in one host were 15% off, with the right sign in all 61 that were over 3%. Ten of those stretches have only a harmonic value, which was 5% too high on average. With the same anharmonic shifts, HSE06 was about 4% off (mostly too high), PBEsol 6% (mostly too low) and RPBE 3%. Over both H and heavier atoms, 45 isotope shifts were 4.6% off. Most of the measured lines were read in abstracts, reviews and tables, and no mode in a gap of the host's bands was among them.", "known_error": "Most defects' modes in such crystals differ by under 3% between this cell and a smaller one. But among those for which the smaller was given up, as here, they differed by up to 15%, and no cell larger than this one was tried. Harder PAW files at 950 eV changed 115 defects' modes by 0.5% on average and 7% at most. Moving every atom changed three defects' by at most 0.2%. A mode near a band's edge can count as local in one cell and not in another, and one can be missed if it's weakly localised, above all in a gap, or if it lies mostly on a displaced neighbour. Under 1,000 cm⁻¹ HSE06's values, which come from its forces, are now and then rough. ", "definitions": "A local mode here lies outside the perfect crystal's phonon bands (over 1% above their top, or in a gap and 2.5% clear of them), and has at least 30% of its kinetic energy on the light atoms and their neighbours. The defect's other atoms may have modes of their own, which are given apart, and only where they were calculated and lie over 2% above the bands. The point group is that of the atoms within about 3 Å of the defect, to 0.05 Å. Modes that it makes degenerate are given as one, at their mean, since the cell's shape and its k-points can split them, and can lower the point group too. Wavenumbers are harmonic unless they're called anharmonic, and are for each element's commonest isotope. Whether a mode shows in infrared absorption or Raman scattering isn't calculated. A light atom's force constants and own wavenumbers are with every other atom held, along its three principal axes, and aren't lines of a spectrum. Its quartiles are those of the wavenumbers among which its kinetic energy along that axis is shared once all atoms move. Inside the host's bands these are rough, since they rest mostly on the perfect crystal's force constants, and are no sharp lines. A small v is a vacancy.", "notes": ["In its shape's description a list of an atom's neighbours stops at twelve, so more can lie within its range of lengths.", "In the run with a net spin of 2 μB the energy stopped changing before the density was self-consistent, so that energy is rough.", "A smaller cell, of 70 sites, was tried first and given up. A light atom's bond came out 0.5% off the search's."], "structure_in_r²SCAN": {"shape": "One H lies between the sites, with 6 O at 2.55 to 2.61 Å and 6 La at 2.60 to 2.71 Å. One Y lies on a 7-fold site of La, with 7 O at 2.20 to 2.74 Å. Those two atoms are 4.78 Å apart.", "point_group": "Cs", "atoms_Å": {"H#1": "0.000 0.000 0.000", "O#2": "-2.027 1.208 -0.978", "O#3": "0.038 -2.360 -0.982", "O#4": "2.097 -1.173 0.893", "O#5": "0.029 2.401 0.896", "O#6": "-2.092 -1.215 0.904", "La#7": "-1.869 1.085 1.442", "La#8": "0.012 -2.168 1.442", "O#9": "2.102 1.217 -0.953", "La#10": "-1.880 -1.088 -1.534", "La#11": "1.948 1.125 1.459", "La#12": "1.948 -1.075 -1.532", "La#13": "0.037 2.229 -1.533", "Y#14": "-3.951 -2.270 1.434"}, "largest_force_left_eV/Å": 0.008}, "electrons_in_r²SCAN": {"net_spin_μB": 0, "least_gap_within_one_spin_at_the_k_point_eV": 3.66, "energies_of_other_net_spins_above_it_unrelaxed_with_70_sites_and_one_k_point_eV": {"2 μB": 4.01}}, "top_of_the_host's_phonon_bands_in_r²SCAN": "552 cm⁻¹, from the force constants of a perfect cell of 120 sites. Those lack the long-range field of the longest longitudinal optical waves, which may lie higher, or in a gap. Without that field a gap among the optical bands can also close, and a mode in it then isn't listed.", "local_modes": [{"r²SCAN_wavenumber_cm⁻¹": 1007, "degeneracy": 1, "lies": "82% above the host's phonon bands", "shares_of_its_kinetic_energy": {"H#1": 0.95}, "moves_for_a_longest_of_1": {"H#1": "-0.49 0.87 0.00"}, "changes_of_bonds_with_those_moves": {"H#1–O#2": -0.83, "H#1–O#3": 0.84, "H#1–O#5": -0.84, "H#1–O#4": 0.83, "H#1–La#7": -0.72, "H#1–La#8": 0.73, "H#1–La#12": 0.7, "H#1–La#13": -0.71}, "direction_of_H#1's_move": "90° from the c axis", "isotopes_in_r²SCAN": [{"change": "D in place of H at H#1", "wavenumber_cm⁻¹": 733, "shift_cm⁻¹": -273.6, "ratio_of_H's_to_D's": 1.373}], "by_method_with_70_sites_and_one_k_point_cm⁻¹": {"r²SCAN": 1013, "HSE06": 1038, "PBEsol": 970, "RPBE": 986}, "methods'_range_as_%_of_their_mean": 6.8}, {"r²SCAN_wavenumber_cm⁻¹": 967, "degeneracy": 1, "lies": "75% above the host's phonon bands", "shares_of_its_kinetic_energy": {"H#1": 0.94}, "moves_for_a_longest_of_1": {"H#1": "0.87 0.49 0.04"}, "changes_of_bonds_with_those_moves": {"H#1–O#2": 0.49, "H#1–O#3": 0.47, "H#1–O#5": -0.5, "H#1–O#4": -0.52, "H#1–O#6": 0.96, "H#1–La#7": 0.4, "H#1–La#8": 0.39, "H#1–O#9": -0.95, "H#1–La#10": 0.84, "H#1–La#11": -0.86, "H#1–La#12": -0.41, "H#1–La#13": -0.4}, "direction_of_H#1's_move": "88° from the c axis", "isotopes_in_r²SCAN": [{"change": "D in place of H at H#1", "wavenumber_cm⁻¹": 708, "shift_cm⁻¹": -258.2, "ratio_of_H's_to_D's": 1.365}], "by_method_with_70_sites_and_one_k_point_cm⁻¹": {"r²SCAN": 969, "HSE06": 982, "PBEsol": 936, "RPBE": 947}, "methods'_range_as_%_of_their_mean": 4.8}, {"r²SCAN_wavenumber_cm⁻¹": 754, "degeneracy": 1, "lies": "37% above the host's phonon bands", "shares_of_its_kinetic_energy": {"H#1": 0.82, "O#3": 0.03, "O#2": 0.03, "O#9": 0.02, "O#6": 0.02}, "moves_for_a_longest_of_1": {"H#1": "-0.03 -0.02 1.00"}, "changes_of_bonds_with_those_moves": {"H#1–O#2": 0.4, "H#1–O#3": 0.41, "H#1–O#5": -0.36, "H#1–O#4": -0.36, "H#1–O#6": -0.42, "H#1–La#7": -0.57, "H#1–La#8": -0.57, "H#1–O#9": 0.43, "H#1–La#10": 0.55, "H#1–La#11": -0.51, "H#1–La#12": 0.58, "H#1–La#13": 0.58}, "direction_of_H#1's_move": "2° from the c axis", "isotopes_in_r²SCAN": [{"change": "D in place of H at H#1", "wavenumber_cm⁻¹": 597, "shift_cm⁻¹": -157.1, "ratio_of_H's_to_D's": 1.263}], "by_method_with_70_sites_and_one_k_point_cm⁻¹": {"r²SCAN": 754, "HSE06": 783, "PBEsol": 734, "RPBE": 734}, "methods'_range_as_%_of_their_mean": 6.5}, {"r²SCAN_wavenumber_cm⁻¹": 562, "degeneracy": 1, "lies": "2% above the host's phonon bands, but so near them that the longest longitudinal optical waves, which the cell lacks, may reach it", "motion": "It's mostly a motion of other atoms, with under a tenth of its kinetic energy on H#1.", "shares_of_its_kinetic_energy": {"O#6": 0.2, "O#2": 0.12, "O#4": 0.11, "O#9": 0.09, "O#5": 0.08, "O#3": 0.08}, "moves_for_a_longest_of_1": {"H#1": "-0.10 -0.05 0.04", "O#2": "-0.66 0.35 -0.20", "O#3": "-0.02 -0.60 -0.18", "O#4": "0.64 -0.35 0.17", "O#5": "0.00 0.61 0.15", "O#6": "-0.87 -0.48 0.15", "O#9": "0.56 0.31 -0.18", "Y#14": "0.07 0.04 -0.03"}, "changes_of_bonds_with_those_moves": {"H#1–O#2": 0.73, "H#1–O#3": 0.59, "H#1–O#5": 0.66, "H#1–O#4": 0.79, "H#1–O#6": 0.86, "H#1–O#9": 0.78, "H#1–La#10": -0.1}}], "light_atoms_in_r²SCAN": [{"atom": "H#1", "neighbours_Å": {"O#2": 2.555, "O#3": 2.556, "O#5": 2.563, "O#4": 2.563, "O#6": 2.583, "La#7": 2.598, "La#8": 2.604, "O#9": 2.61, "La#10": 2.659, "La#11": 2.682, "La#12": 2.702, "La#13": 2.705}, "principal_axes": [{"axis": "-0.49 0.87 0.00", "force_constant_eV/Å²": 3.6, "own_wavenumber_cm⁻¹": 986, "quartiles_cm⁻¹": [1010, 1010, 1010]}, {"axis": "0.87 0.49 0.03", "force_constant_eV/Å²": 3.3, "own_wavenumber_cm⁻¹": 943, "quartiles_cm⁻¹": [970, 970, 970]}, {"axis": "-0.03 -0.01 1.00", "force_constant_eV/Å²": 1.83, "own_wavenumber_cm⁻¹": 703, "quartiles_cm⁻¹": [750, 750, 750]}], "harmonic_zero_point_energy_saved_by_D_meV": 47}], "bonds_by_method_with_70_sites_and_one_k_point_Å": {"mean from H#1 to O#2, O#3, O#5, O#4, O#6 and O#9": {"r²SCAN": 2.571, "HSE06": 2.568, "PBEsol": 2.563, "RPBE": 2.572}}, "host_crystal": {"primitive_cell_Å": ["3.9352 0.0000 0.0000", "-1.9676 3.4080 0.0000", "0.0000 0.0000 6.1270"], "supercell_matrices": {"120 sites": [[2, 4, 0], [2, -2, 0], [-1, -2, -2]], "70 sites": [[2, -1, 0], [-1, -3, -1], [1, 3, -1]]}}, "run_times": ["r²SCAN relaxation, force constants and local modes, in VASP, in the small cell (71 atoms): 8,808 s on 16 vCPUs (AMD EPYC).", "r²SCAN relaxation, force constants and local modes, in VASP, in the main cell (121 atoms): 17,878 s on 16 vCPUs (AMD EPYC).", "r²SCAN relaxation and displacements, in VASP, in the small cell (71 atoms): 1,948 s on 16 vCPUs (Intel Xeon).", "HSE06 relaxation and displacements, in VASP, in the small cell (71 atoms): 6,645 s on 32 vCPUs (Intel Xeon).", "PBEsol relaxation and displacements, in VASP, in the small cell (71 atoms): 2,406 s on 16 vCPUs (Intel Xeon).", "RPBE relaxation and displacements, in VASP, in the small cell (71 atoms): 776 s on 16 vCPUs (AMD EPYC).", "r²SCAN single point at another spin, in VASP, in the small cell (71 atoms): 485 s on 16 vCPUs (AMD EPYC)."]}